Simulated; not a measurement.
{"series": "Wet etching by H₃PO₄ with H₃O⁺, with 3 further water molecules: Si–OSiH₃, with OH or OSiH₃ on the centre", "what_changes": "the number of OSiH₃ groups on the centre", "about": "These values are gathered from the members' own records, and the series may have further members that aren't given here. A pair of members is compared in the methods that have both. The methods disagree on it if two put it in opposite orders, each by more than any stated margin, and it's otherwise too close to tell if one is within that margin. Signs are counted likewise. A percentage is null where the mean size is within the margin. Agreement between methods doesn't show that they're right.", "quantities": [{"quantity": "the free-energy barrier at 25 °C, in kJ/mol, as the largest rise from the separate reactants, their complex or an intermediate", "methods_and_checks": ["Each cluster is a free molecule, whose name gives the bond that breaks after a dash, or as atoms 1 and 2 of its SMILES, and one step's rate isn't a film's etch rate. The functionals' values are def2-TZVPD single points by PySCF 2.15.1, in SMD water unless another continuum is named, on B3LYP-D4's structures, which a learned potential proposed, and with B3LYP-D4's vibrations. Any CCSD(T) is Psi4 1.11's DLPNO, with MP2's correction to the basis limit and ωB97M-V's solvation. The separate reactants are the cluster alone, and the etchant with its waters, each at 1 mol/L but for water, which is pure. Every method's barrier is along the path whose top is the lowest found by ωB97M-V, though it may start from a minimum beside that path, and every method's highest free energy is on that same path, which needn't be the lowest by the other methods. These calculations missed their check against measurements. ωB97M-V's barriers are 13 kJ/mol (17%) off on average for molecules in water, and order 49 of 53 clearly different pairs rightly, but its differences are about as far off as the measured ones are large. Against films' etch rates it's 27 kJ/mol (30%) off for Si, Ge and their compounds, and 44 (54%) too low for metals' oxides. It orders only 24 of 35 clear pairs of films rightly, and wrongly makes nitride faster than silica in dilute HF, and Ge slower than Si in H₂O₂.", "The etchant's parts start together, and the cost of bringing them together from a dilute bath is left out."], "members": [{"member": "Si(OH)₃–OSiH₃", "note": "Associative. Its zero leaves out the coming together of H₃PO₄ and H₃O⁺ from a dilute bath, whose free energy is +10 kJ/mol by ωB97M-V at 1 mol/L, from three waters round each. Its record lists a doubt.", "ωB97M-V": 81.1, "PBE0-D3(BJ)": 79.1, "r²SCAN-D4": 76.3, "LC-ωPBE-D3(BJ)": 81.4, "ωB97M-V in C-PCM": 102.1}, {"member": "Si(OSiH₃)(OH)₂–OSiH₃", "note": "Associative. Its zero leaves out the coming together of H₃PO₄ and H₃O⁺ from a dilute bath, whose free energy is +10 kJ/mol by ωB97M-V at 1 mol/L, from three waters round each.", "ωB97M-V": 79.0, "PBE0-D3(BJ)": 75.9, "r²SCAN-D4": 77.4, "LC-ωPBE-D3(BJ)": 81.2, "ωB97M-V in C-PCM": 90.9}, {"member": "Si(OSiH₃)₂(OH)–OSiH₃", "note": "Associative. Its zero leaves out the coming together of H₃PO₄ and H₃O⁺ from a dilute bath, whose free energy is +10 kJ/mol by ωB97M-V at 1 mol/L, from three waters round each.", "ωB97M-V": 84.4, "PBE0-D3(BJ)": 81.0, "r²SCAN-D4": 77.3, "LC-ωPBE-D3(BJ)": 82.4, "ωB97M-V in C-PCM": 99.1}, {"member": "Si(OSiH₃)₃–OSiH₃", "note": "Associative. Its zero leaves out the coming together of H₃PO₄ and H₃O⁺ from a dilute bath, whose free energy is +10 kJ/mol by ωB97M-V at 1 mol/L, from three waters round each.", "ωB97M-V": 86.8, "PBE0-D3(BJ)": 87.0, "r²SCAN-D4": 91.3, "LC-ωPBE-D3(BJ)": 84.3, "ωB97M-V in C-PCM": 102.9}], "agreement": {"margin": 4.0, "all methods": {"on_each_member's_sign": {"agree": 4, "disagree": 0}, "on_each_pair's_order": {"agree": 0, "disagree": 0, "too_close_to_tell": 6}}, "PBE0-D3(BJ) against ωB97M-V": {"on_each_member's_sign": {"agree": 4, "disagree": 0}, "on_each_pair's_order": {"agree": 3, "disagree": 0, "too_close_to_tell": 3}, "mean_difference": -2.07, "mean_absolute_difference_as_percent_of_the_mean_size": 2.6, "mean_absolute_difference_in_changes_between_members_as_percent_of_their_mean_size": 44.6}, "r²SCAN-D4 against ωB97M-V": {"on_each_member's_sign": {"agree": 4, "disagree": 0}, "on_each_pair's_order": {"agree": 2, "disagree": 0, "too_close_to_tell": 4}, "mean_difference": -2.25, "mean_absolute_difference_as_percent_of_the_mean_size": 5.4, "mean_absolute_difference_in_changes_between_members_as_percent_of_their_mean_size": 142.3}, "LC-ωPBE-D3(BJ) against ωB97M-V": {"on_each_member's_sign": {"agree": 4, "disagree": 0}, "on_each_pair's_order": {"agree": 0, "disagree": 0, "too_close_to_tell": 6}, "mean_difference": -0.5, "mean_absolute_difference_as_percent_of_the_mean_size": 2.1, "mean_absolute_difference_in_changes_between_members_as_percent_of_their_mean_size": 61.4}, "ωB97M-V in C-PCM against ωB97M-V": {"on_each_member's_sign": {"agree": 4, "disagree": 0}, "on_each_pair's_order": {"agree": 2, "disagree": 0, "too_close_to_tell": 4}, "mean_difference": 15.9, "mean_absolute_difference_as_percent_of_the_mean_size": 19.2, "mean_absolute_difference_in_changes_between_members_as_percent_of_their_mean_size": 107.5}}}, {"quantity": "the path's highest free energy above the separate reactants at 25 °C, in kJ/mol", "methods_and_checks": ["Each cluster is a free molecule, whose name gives the bond that breaks after a dash, or as atoms 1 and 2 of its SMILES, and one step's rate isn't a film's etch rate. The functionals' values are def2-TZVPD single points by PySCF 2.15.1, in SMD water unless another continuum is named, on B3LYP-D4's structures, which a learned potential proposed, and with B3LYP-D4's vibrations. Any CCSD(T) is Psi4 1.11's DLPNO, with MP2's correction to the basis limit and ωB97M-V's solvation. The separate reactants are the cluster alone, and the etchant with its waters, each at 1 mol/L but for water, which is pure. Every method's barrier is along the path whose top is the lowest found by ωB97M-V, though it may start from a minimum beside that path, and every method's highest free energy is on that same path, which needn't be the lowest by the other methods. These calculations missed their check against measurements. ωB97M-V's barriers are 13 kJ/mol (17%) off on average for molecules in water, and order 49 of 53 clearly different pairs rightly, but its differences are about as far off as the measured ones are large. Against films' etch rates it's 27 kJ/mol (30%) off for Si, Ge and their compounds, and 44 (54%) too low for metals' oxides. It orders only 24 of 35 clear pairs of films rightly, and wrongly makes nitride faster than silica in dilute HF, and Ge slower than Si in H₂O₂.", "The etchant's parts start together, and the cost of bringing them together from a dilute bath is left out."], "members": [{"member": "Si(OH)₃–OSiH₃", "ωB97M-V": 81.1, "PBE0-D3(BJ)": 79.1, "r²SCAN-D4": 76.3, "LC-ωPBE-D3(BJ)": 81.4, "ωB97M-V in C-PCM": 102.1}, {"member": "Si(OSiH₃)(OH)₂–OSiH₃", "ωB97M-V": 79.0, "PBE0-D3(BJ)": 75.9, "r²SCAN-D4": 77.4, "LC-ωPBE-D3(BJ)": 81.2, "ωB97M-V in C-PCM": 90.9}, {"member": "Si(OSiH₃)₂(OH)–OSiH₃", "ωB97M-V": 84.4, "PBE0-D3(BJ)": 81.0, "r²SCAN-D4": 77.3, "LC-ωPBE-D3(BJ)": 82.4, "ωB97M-V in C-PCM": 99.1}, {"member": "Si(OSiH₃)₃–OSiH₃", "ωB97M-V": 86.8, "PBE0-D3(BJ)": 87.0, "r²SCAN-D4": 91.3, "LC-ωPBE-D3(BJ)": 84.3, "ωB97M-V in C-PCM": 102.9}], "agreement": {"margin": 4.0, "all methods": {"on_each_member's_sign": {"agree": 4, "disagree": 0}, "on_each_pair's_order": {"agree": 0, "disagree": 0, "too_close_to_tell": 6}}, "PBE0-D3(BJ) against ωB97M-V": {"on_each_member's_sign": {"agree": 4, "disagree": 0}, "on_each_pair's_order": {"agree": 3, "disagree": 0, "too_close_to_tell": 3}, "mean_difference": -2.07, "mean_absolute_difference_as_percent_of_the_mean_size": 2.6, "mean_absolute_difference_in_changes_between_members_as_percent_of_their_mean_size": 44.6}, "r²SCAN-D4 against ωB97M-V": {"on_each_member's_sign": {"agree": 4, "disagree": 0}, "on_each_pair's_order": {"agree": 2, "disagree": 0, "too_close_to_tell": 4}, "mean_difference": -2.25, "mean_absolute_difference_as_percent_of_the_mean_size": 5.4, "mean_absolute_difference_in_changes_between_members_as_percent_of_their_mean_size": 142.3}, "LC-ωPBE-D3(BJ) against ωB97M-V": {"on_each_member's_sign": {"agree": 4, "disagree": 0}, "on_each_pair's_order": {"agree": 0, "disagree": 0, "too_close_to_tell": 6}, "mean_difference": -0.5, "mean_absolute_difference_as_percent_of_the_mean_size": 2.1, "mean_absolute_difference_in_changes_between_members_as_percent_of_their_mean_size": 61.4}, "ωB97M-V in C-PCM against ωB97M-V": {"on_each_member's_sign": {"agree": 4, "disagree": 0}, "on_each_pair's_order": {"agree": 2, "disagree": 0, "too_close_to_tell": 4}, "mean_difference": 15.9, "mean_absolute_difference_as_percent_of_the_mean_size": 19.2, "mean_absolute_difference_in_changes_between_members_as_percent_of_their_mean_size": 107.5}}}]}